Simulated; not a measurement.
{"series": "Vacancies, alone or with a guest, diffusing along the coincidence interface of tetragonal WSi2(110) with Si-terminated 3C-SiC(111)", "what_changes": "the moving element", "about": "These values are gathered from the members' own records, and the series may have further members that aren't given here. A pair of members is compared in the methods that have both. The methods disagree on it if two put it in opposite orders, each by more than any stated margin, and it's otherwise too close to tell if one is within that margin. Signs are counted likewise. A percentage is null where the mean size is within the margin. Agreement between methods doesn't show that they're right.", "quantities": [{"quantity": "migration barrier in the easiest direction, in eV", "methods_and_checks": ["r²SCAN forms and saddles in the DFT code, from a learned potential's search, with the other methods as single points on those structures, scaled to their own lattices. They're at 0 K, with one defect in a small periodic cell. Each migration barrier counts from the lowest state in its own cell, so an interface that binds the mover can have a higher one than the crystal and still carry more. A migration barrier leaves out the cost of forming the defect. Antisites weren't sought beside a guest, while one of the host's own defects stands for any small group that was found with that atom less or more. Guests weren't tried inside the liner or cap. This sort missed its lab check, of activation energies along wires' interfaces. Differences between liners or caps were off by 0.39 eV, or 128% of their measured size. Real liners and caps are often amorphous, and ours are crystals."], "members": [{"member": "the Si vacancy"}, {"member": "S in place of Si, with one Si vacancy", "note": "For S in place of Si, with one Si vacancy, at the interface: at its highest point in either direction the two sides have sheared by 0.5 Å, which one defect couldn't do to a wide interface, so that barrier may depend on the cell's width.", "r²SCAN": 2.23, "PBEsol": 1.82, "RPBE": 1.98}]}, {"quantity": "segregation energy of the lowest state, in eV (negative where it's bound)", "methods_and_checks": ["r²SCAN forms and saddles in the DFT code, from a learned potential's search, with the other methods as single points on those structures, scaled to their own lattices. They're at 0 K, with one defect in a small periodic cell. Each migration barrier counts from the lowest state in its own cell, so an interface that binds the mover can have a higher one than the crystal and still carry more. A migration barrier leaves out the cost of forming the defect. Antisites weren't sought beside a guest, while one of the host's own defects stands for any small group that was found with that atom less or more. Guests weren't tried inside the liner or cap. This sort missed its lab check, of activation energies along wires' interfaces. Differences between liners or caps were off by 0.39 eV, or 128% of their measured size. Real liners and caps are often amorphous, and ours are crystals. The perfect crystal's energy, from which a segregation energy counts, is corrected to a cell of 432 sites, by a method's own change there, or else by that of r²SCAN (or RPBE, for RPBE+D4). In MoSi2 and WSi2 a defect's energy can converge slowly with the cell's size. So a weak binding's sign may differ at a lower coverage. "], "members": [{"member": "the Si vacancy", "r²SCAN": 0.07, "PBEsol": 0.2, "RPBE": 0.29}, {"member": "S in place of Si, with one Si vacancy", "note": "For S in place of Si, with one Si vacancy, at the interface: at its highest point in either direction the two sides have sheared by 0.5 Å, which one defect couldn't do to a wide interface, so that barrier may depend on the cell's width.", "r²SCAN": -1.57, "PBEsol": -1.15, "RPBE": -1.35}], "agreement": {"margin": 0.05, "all methods": {"on_each_member's_sign": {"agree": 2, "disagree": 0}, "on_each_pair's_order": {"agree": 1, "disagree": 0}}, "PBEsol against r²SCAN": {"on_each_member's_sign": {"agree": 2, "disagree": 0}, "on_each_pair's_order": {"agree": 1, "disagree": 0}, "mean_difference": 0.275, "mean_absolute_difference_as_percent_of_the_mean_size": 33.5, "mean_absolute_difference_in_changes_between_members_as_percent_of_their_mean_size": 17.7}, "RPBE against r²SCAN": {"on_each_member's_sign": {"agree": 2, "disagree": 0}, "on_each_pair's_order": {"agree": 1, "disagree": 0}, "mean_difference": 0.22, "mean_absolute_difference_as_percent_of_the_mean_size": 26.8, "mean_absolute_difference_in_changes_between_members_as_percent_of_their_mean_size": 0.0}}}, {"quantity": "migration barrier in the easiest direction less the perfect crystal's, in eV", "methods_and_checks": ["r²SCAN forms and saddles in the DFT code, from a learned potential's search, with the other methods as single points on those structures, scaled to their own lattices. They're at 0 K, with one defect in a small periodic cell. Each migration barrier counts from the lowest state in its own cell, so an interface that binds the mover can have a higher one than the crystal and still carry more. A migration barrier leaves out the cost of forming the defect. Antisites weren't sought beside a guest, while one of the host's own defects stands for any small group that was found with that atom less or more. Guests weren't tried inside the liner or cap. This sort missed its lab check, of activation energies along wires' interfaces. Differences between liners or caps were off by 0.39 eV, or 128% of their measured size. Real liners and caps are often amorphous, and ours are crystals."], "members": [{"member": "the Si vacancy"}, {"member": "S in place of Si, with one Si vacancy", "note": "For S in place of Si, with one Si vacancy, at the interface: at its highest point in either direction the two sides have sheared by 0.5 Å, which one defect couldn't do to a wide interface, so that barrier may depend on the cell's width.", "r²SCAN": 0.95, "PBEsol": 0.6, "RPBE": 0.82}]}, {"quantity": "activation energy of that mover's dilute flux in the easiest direction less the perfect crystal's, in eV (with the segregation energy counted)", "methods_and_checks": ["r²SCAN forms and saddles in the DFT code, from a learned potential's search, with the other methods as single points on those structures, scaled to their own lattices. They're at 0 K, with one defect in a small periodic cell. Each migration barrier counts from the lowest state in its own cell, so an interface that binds the mover can have a higher one than the crystal and still carry more. A migration barrier leaves out the cost of forming the defect. Antisites weren't sought beside a guest, while one of the host's own defects stands for any small group that was found with that atom less or more. Guests weren't tried inside the liner or cap. This sort missed its lab check, of activation energies along wires' interfaces. Differences between liners or caps were off by 0.39 eV, or 128% of their measured size. Real liners and caps are often amorphous, and ours are crystals. The perfect crystal's energy, from which a segregation energy counts, is corrected to a cell of 432 sites, by a method's own change there, or else by that of r²SCAN (or RPBE, for RPBE+D4). In MoSi2 and WSi2 a defect's energy can converge slowly with the cell's size. So a weak binding's sign may differ at a lower coverage. "], "members": [{"member": "the Si vacancy", "r²SCAN": 0.15, "PBEsol": 0.21, "RPBE": 0.28}, {"member": "S in place of Si, with one Si vacancy", "note": "For S in place of Si, with one Si vacancy, at the interface: at its highest point in either direction the two sides have sheared by 0.5 Å, which one defect couldn't do to a wide interface, so that barrier may depend on the cell's width.", "r²SCAN": -0.62, "PBEsol": -0.55, "RPBE": -0.53}], "agreement": {"margin": 0.05, "all methods": {"on_each_member's_sign": {"agree": 2, "disagree": 0}, "on_each_pair's_order": {"agree": 1, "disagree": 0}}, "PBEsol against r²SCAN": {"on_each_member's_sign": {"agree": 2, "disagree": 0}, "on_each_pair's_order": {"agree": 1, "disagree": 0}, "mean_difference": 0.065, "mean_absolute_difference_as_percent_of_the_mean_size": 16.9, "mean_absolute_difference_in_changes_between_members_as_percent_of_their_mean_size": 1.3}, "RPBE against r²SCAN": {"on_each_member's_sign": {"agree": 2, "disagree": 0}, "on_each_pair's_order": {"agree": 1, "disagree": 0}, "mean_difference": 0.11, "mean_absolute_difference_as_percent_of_the_mean_size": 28.6, "mean_absolute_difference_in_changes_between_members_as_percent_of_their_mean_size": 5.2}}}]}